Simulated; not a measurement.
{"series": "S in place of W at the dislocations of W", "what_changes": "the dislocation", "about": "These values are gathered from the members' own records, and the series may have further members that aren't given here. A pair of members is compared in the methods that have both. The methods disagree on it if two put it in opposite orders, each by more than any stated margin, and it's otherwise too close to tell if one is within that margin. Signs are counted likewise. A percentage is null where the mean size is within the margin. Agreement between methods doesn't show that they're right.", "quantities": [{"quantity": "the binding energy at the best place found, in eV (positive for attraction)", "methods_and_checks": ["Plane-wave PAW DFT, on periodic arrays of dislocations 1 to 4 nm apart. PBEsol relaxed the structures, or RPBE those of Fe, Co and Ni, and the other methods are single points. This kind of calculation narrowly missed its check against measurements. r²SCAN gave 9 of 13 bindings within a factor of 1.5 (median error 18%), while H in Al, N in Fe, O in Ta and Ag in Al were 36 to 70% too weak. Differences between like cases had 13 of 16 signs right, but a median error of 53%, where 50% was allowed. That covers only the hosts Al, Fe, Ni, Cu, Ag, Ta and W."], "members": [{"member": "1/2⟨111⟩ 71° mixed dislocation", "PBEsol": 2.15, "r²SCAN": 2.4, "RPBE": 2.07}, {"member": "1/2⟨111⟩ edge dislocation", "PBEsol": 2.16, "r²SCAN": 2.49, "RPBE": 2.13}, {"member": "1/2⟨111⟩ screw dislocation", "PBEsol": 1.15, "r²SCAN": 1.35, "RPBE": 1.12}, {"member": "⟨100⟩ edge dislocation", "PBEsol": 3.05, "r²SCAN": 3.26, "RPBE": 2.82}], "agreement": {"margin": 0.03, "all methods": {"on_each_member's_sign": {"agree": 4, "disagree": 0}, "on_each_pair's_order": {"agree": 5, "disagree": 0, "too_close_to_tell": 1}}, "r²SCAN against PBEsol": {"on_each_member's_sign": {"agree": 4, "disagree": 0}, "on_each_pair's_order": {"agree": 5, "disagree": 0, "too_close_to_tell": 1}, "mean_difference": 0.248, "mean_absolute_difference_as_percent_of_the_mean_size": 11.6, "mean_absolute_difference_in_changes_between_members_as_percent_of_their_mean_size": 7.5}, "RPBE against PBEsol": {"on_each_member's_sign": {"agree": 4, "disagree": 0}, "on_each_pair's_order": {"agree": 5, "disagree": 0, "too_close_to_tell": 1}, "mean_difference": -0.0925, "mean_absolute_difference_as_percent_of_the_mean_size": 4.3, "mean_absolute_difference_in_changes_between_members_as_percent_of_their_mean_size": 11.4}}}]}